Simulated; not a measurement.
{"formula": "Lu(NH3)Cl3", "space_group": "P-1", "property": "orbital make-up of the electronic states", "method": {"name": "r²SCAN+rVV10, with Löwdin's projections of the states", "program": "our DFT code", "known_error": "In our tests on 61 crystals, our DFT code and VASP agreed within 0.05 eV on a centre and 1 point on a share nine times in ten, but another choice of orbitals often changes a share by 10 to 60% of itself, and typically moves a centre by 0.1 eV, or by 0.3 for an early metal's d and 0.7 for a metal's p."}, "notes": ["Our DFT code projects the states on free atoms' orbitals, made orthogonal by Löwdin's method, and our own script averages over energy, so counts and shares are approximate.", "A shell's centre is the mean energy of the middle 80% of its filled states, over all its element's atoms, and its marks are the means around their 10% and 90% points. Its count includes its share of the bonds, so a formally empty shell has one too.", "What a shell has below the lowest energy that is counted, as in the 2s bands of N, O and F, is left out, so its count can be short.", "Energies are from the valence-band top, and states are counted down to −12 eV. A shell may have gaps between its marks, so its centre is a mean and needn't be a level. Weight in a distant band can pull a mark far out, and the centre too.", "The shares of the highest filled and the lowest empty state are means over any states that are degenerate with them. Those within 0.3 eV can differ, since a flatter band nearby can outweigh that state.", "The rest of the states lies in shells that aren't named, such as most elements' outer s, or in no orbital, as between the atoms. Most metals' empty p shells aren't projected on, so their neighbours' counts and shares take in part of that weight.", "The d shell of Lu is wide enough to take in part of the neighbours' states, so its weight in the filled states can be too high.", "r²SCAN puts Lu's filled 4f levels too high, so their centre is too shallow, and their share of the highest filled states can be too high.", "These states are calculated without spin–orbit coupling, which would split Lu 4f.", "The remaining notes are on the crystal's structure and ground state.", "The gap in r²SCAN+rVV10 is typically 20 to 30% too narrow, by our tests."], "structure": {"cell": {"a": 7.072, "b": 9.276, "c": 9.301, "alpha": 72.12, "beta": 79.08, "gamma": 77.72}, "sites": [["Lu", "2i", 0.0834, 0.198, 0.4403], ["Lu", "2i", 0.4024, 0.3063, 0.0464], ["N", "2i", 0.3059, 0.285, 0.537], ["N", "2i", 0.2862, 0.8025, 0.0457], ["H", "2i", 0.1747, 0.7758, 0.0087], ["H", "2i", 0.2904, 0.4024, 0.5036], ["H", "2i", 0.2885, 0.2541, 0.6536], ["H", "2i", 0.2587, 0.7685, 0.1622], ["H", "2i", 0.2664, 0.92, 0.015], ["H", "2i", 0.4488, 0.2465, 0.5043], ["Cl", "2i", 0.0885, 0.4266, 0.1971], ["Cl", "2i", 0.1078, 0.9509, 0.6676], ["Cl", "2i", 0.2136, 0.6709, 0.4303], ["Cl", "2i", 0.2242, 0.1879, 0.9173], ["Cl", "2i", 0.4008, 0.0744, 0.2884], ["Cl", "2i", 0.412, 0.5556, 0.8253]], "relaxed_in": "r²SCAN+rVV10", "starting_structure": "a guess, made by putting other elements into another crystal's structure, and relaxing or resizing it with learned potentials"}, "values": {"filled_shells": {"Lu 5d": {"electrons_per_atom": 1.3, "centre_eV": -1.84, "lower_mark_eV": -3.1, "upper_mark_eV": -0.7}, "Lu 4f": {"electrons_per_atom": 14.0, "centre_eV": -2.49, "lower_mark_eV": -2.6, "upper_mark_eV": -2.2}, "N 2p": {"electrons_per_atom": 4.3, "centre_eV": -4.24, "lower_mark_eV": -5.6, "upper_mark_eV": -1.2}, "H 1s": {"electrons_per_atom": 0.4, "centre_eV": -5.53, "lower_mark_eV": -5.6, "upper_mark_eV": -4.3}, "Cl 3p": {"electrons_per_atom": 5.5, "centre_eV": -1.27, "lower_mark_eV": -2.6, "upper_mark_eV": -0.3}}, "shares_within_0.3_eV_of_the_valence_band_top_percent": {"Cl 3p": 91, "N 2p": 5, "Lu 4f": 2, "Lu 5d": 1, "the rest": 1}, "shares_within_0.3_eV_of_the_conduction_band_bottom_percent": {"Lu 5d": 78, "Cl 3p": 11, "H 1s": 2, "the rest": 9}, "shares_of_the_highest_filled_state_percent": {"Cl 3p": 88, "N 2p": 7, "Lu 4f": 3, "Lu 5d": 1, "the rest": 1}, "shares_of_the_lowest_empty_state_percent": {"Lu 5d": 78, "Cl 3p": 10, "H 1s": 2, "the rest": 9}}, "ground_state": {"method": "r²SCAN+rVV10", "program": "our DFT code", "energy_above_hull_meV_per_atom": 0, "magnetic_order": "none"}, "run_times": {"this_property": ["Our DFT code, r²SCAN+rVV10 single point with density of states (32 atoms, 36 k-points, 392-point k-mesh for the density of states): 4.0 min on 16 vCPUs (Intel Xeon)."]}}